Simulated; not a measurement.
{"material": "P6/mmm NbAu₂(10-10) on P4₂/mmc PtS(112)", "family": "metals on semiconductors and insulators", "design": {"substrate": "PtS", "film": "NbAu2", "fit": 1}, "method": "One abrupt interface between two stoichiometric slabs in vacuum, at 0 K, with the film strained to the substrate. Indices are on the axes of each space group's standard setting. Each crystal was relaxed beforehand in r²SCAN+rVV10 in VASP. The learned potential PET-MAD ranked its faces and endings, and with D3 chose the arrangement, and but for magnetic metals and some other magnets set the film's thinning and inner displacements and each slab's far face, which DFT holds as they are. r²SCAN+rVV10 in our DFT code (PAW, 480 eV, dipole correction) relaxed up to 6 Å on each side of the interface, and the same atoms of each slab alone, for up to three pairs of endings. The values are those of the pair with the highest work of separation less the cost of its two cuts, which is the potential's less what the bare slabs gain in DFT. Band edges are those of the unstrained bulk crystals in HSE06, plus any spin–orbit shift from r²SCAN in VASP, lined up by the atoms' potentials in each slab's middle, and followed to the interface along any field there.", "check_against_measurements": {"summary": "The barriers were compared with published measurements on 249 pairs, whatever face was measured and with a pair's two barriers related by its measured gap, and were 0.45 eV off for electrons and 0.53 for holes (root mean square), with the largest misses on wide gaps. Their differences between two substrates under one metal beat predicting none, though for electrons only narrowly without the gaps of over 5 eV, but those between two metals on one substrate didn't: they were 0.44 eV off against 0.38, though 70% of those measured at 0.2 eV or more had the right sign. The works were compared with those of 62 pairs, mostly from liquid drops on ceramics or glass and then raised by 28% (the median by which the solid metals' calculated surface energies exceed their liquids' measured surface tensions), and were 0.76 J/m² too high on average, most of all on nitrides, SiC and diamond, and their differences were worse than predicting none (1.04 against 0.54 J/m²). The dipole is unchecked. Where two metals' barriers were calculated to differ by 0.65 eV or more, the measured difference was typically a third of that, so a ranking of metals is the calculation's, and may not hold in real contacts. The 25 electron barriers that were calculated at 0.6 eV or less, with 1.5 eV or more for holes, were 0.5 eV too low on average. About a fifth of the library was added after this comparison: most of its magnets, ordered alloys and semimetals, every crystal of over 24 atoms, and those with Pr, Nd or a noble gas. Eleven electron barriers with those metals, seven of them Cr's, were then 0.77 eV off, or 0.43 without Cr on BN, which was 2.2 eV too low. Three more were stopped unfinished.", "properties": {"electron barrier": {"bar": "missed, with an error in a change of substrate of 0.63 eV, against a bar of 0.40 and 1.31 for predicting no change", "least_change_taken_as_resolved": "0.65 eV"}, "hole barrier": {"bar": "missed, with an error in a change of substrate of 0.80 eV, against a bar of 0.40 and 1.71 for predicting no change", "least_change_taken_as_resolved": "0.8 eV"}}, "failed": {"a barrier's change between two metals on one substrate": "an error of 0.44 eV, against a bar of 0.40 and 0.38 for predicting no change", "work of separation": "an error in a change of 1.04 J/m², against a bar of 0.45 and 0.54 for predicting no change"}}, "known_limit": "Against measurements of liquid metals on crystals with a gap, this method's works of separation did worse than predicting no change. They are those of ideal, clean faces, and can be many times the measured ones, above all on diamond, SiC and nitrides.", "warnings": ["Nothing tests how far the two crystals would react in time, or whether this interface could be grown. Other faces, endings or oxygen contents can give very different values."], "substrate": {"formula": "PtS", "space_group": "P4_2/mmc", "lattice_lengths_A": [3.476, 3.476, 6.121], "face": "(112)", "cells_in_the_ending": 1, "outer_planes_before_relaxing": "Pt₂S₂, Pt₂S₂ at 1.9 Å", "on_the_relaxed_bare_face": "each element's outermost atom lies at a depth of 0.0 Å for S and 0.3 Å for Pt", "hse06_gap_eV": 1.57, "r2scan_rvv10_gap_without_spin_orbit_coupling_eV": 0.8, "spin_orbit_coupling_included": true, "bare_ionisation_energy_eV": 6.02, "bare_electron_affinity_eV": 4.46}, "film": {"formula": "NbAu2", "space_group": "P6/mmm", "lattice_lengths_A": [4.65, 4.65, 2.733], "face": "(10-10)", "cells_in_the_ending": 1, "outer_planes_before_relaxing": "Nb, Au at 1.3 Å, Au at 2.7 Å", "on_the_relaxed_bare_face": "each element's outermost atom lies at a depth of 0.0 Å for Nb and 0.9 Å for Au", "note": "The lattice lengths are the unstrained crystal's, and the bare levels the strained film's.", "bare_work_function_eV": 4.02}, "fit": "6 cells of NbAu₂(10-10) on 2 of PtS(112), with [1-219] along [20-1], in 77.2 Å² and 150 atoms; the film is strained by +4.4% and −3.0% in the plane and −0.1% along its normal", "values": {"electron_barrier_eV": 0.65, "hole_barrier_eV": 0.92, "work_of_separation_J_per_m2": 3.39, "shortest_distance_across_A": 2.42, "interface_dipole_eV": -1.08}, "standard_errors": {}, "definitions": {"electron_barrier_eV": "The substrate's conduction edge less the Fermi level.", "hole_barrier_eV": "The Fermi level less the substrate's valence edge.", "work_of_separation_J_per_m2": "The energy to part the interface into two relaxed slabs, with the film still strained.", "shortest_distance_across_A": "The shortest distance between an atom of the substrate and one of the film.", "interface_dipole_eV": "How far joining raises the film's levels against the substrate's, from where a common vacuum level puts them."}, "search": ["the learned potential PET-MAD, with D3's dispersion, relaxed 30 placings of 3 pairs of endings, and has a work of separation of 3.83 J/m² for this one", "PtS ends, before relaxing and in one cell of its face, in Pt₂S₂, Pt₂S₂ at 1.9 Å", "NbAu₂ ends, before relaxing and in one cell of its face, in Nb, Au at 1.3 Å, Au at 2.7 Å"], "other_endings": [], "bonding": "shortest distance across 2.42 Å (Nb–S, the film's atom first); contacts within 1.17 times their covalent radii and 0.7 Å of both atoms' shortest: Nb–S 9.1 per nm² at 2.42–2.84 Å, Nb–Pt 11.7 per nm² at 2.45–3.10 Å, Au–Pt 2.6 per nm² at 2.72–2.86 Å", "structure": {"cell_A": [[4.916, 7.851, 0.0], [-4.916, 7.851, 0.0], [0.0, 0.0, 48.0]], "symbols": "Pt Pt S S Pt Pt S S Pt Pt S S Pt Pt S S Pt Pt S S Pt Pt S S Pt Pt S S Pt Pt S S Pt Pt S S Pt Pt S S Pt Pt S S Pt Pt S S Pt Pt S S Pt Pt S S Pt Pt S S Pt Pt S S Pt Pt S S Pt Pt S S Pt Pt S S Pt Pt S S Pt Pt S S Pt Pt S S Pt Pt S S Pt Pt S S Au Au Nb Au Au Nb Au Au Nb Au Au Nb Au Au Nb Au Au Nb Au Au Nb Au Au Nb Au Au Nb Au Au Nb Au Au Nb Au Au Nb Au Au Nb Au Au Nb Au Au Nb Au Au Nb Au Au Nb Au Au Nb", "substrate_atoms": 96, "positions_from_the_learned_potential_A": [[1.02, 1.76, 7.55], [1.43, 5.69, 7.55], [0.08, 3.81, 7.24], [-2.56, 7.74, 7.25], [-1.17, 8.31, 9.03], [-1.29, 12.24, 9.03], [-2.43, 10.24, 9.13], [-0.04, 6.31, 9.13], [1.19, 6.75, 11.04], [1.26, 2.82, 11.04], [0.01, 0.88, 11.01], [2.45, 4.8, 11.01], [-1.23, 13.08, 12.91], [-1.23, 9.16, 12.91], [2.46, 7.2, 12.91], [-0.0, 3.27, 12.91], [1.23, 3.69, 14.83], [1.23, 7.62, 14.83], [0.0, 5.66, 14.83], [-2.46, 9.58, 14.83], [-1.23, 10.01, 16.75], [3.69, 6.08, 16.75], [2.46, 4.12, 16.75], [0.0, 0.19, 16.75], [-3.69, 8.47, 18.66], [1.23, 4.54, 18.66], [-0.0, 2.58, 18.66], [2.46, 6.5, 18.66], [3.69, 6.93, 20.58], [-1.23, 10.85, 20.58], [-2.46, 8.89, 20.58], [-0.0, 4.96, 20.58], [1.23, 5.39, 22.5], [-3.69, 9.31, 22.5], [0.0, 7.35, 22.5], [-2.46, 11.28, 22.5], [-1.3, 11.7, 24.48], [3.67, 7.79, 24.4], [2.44, 5.83, 24.42], [-0.01, 1.89, 24.38], [1.21, 2.25, 26.3], [1.26, 6.2, 26.36], [0.04, 4.25, 26.26], [-2.42, 8.16, 26.26], [-1.34, 8.41, 28.43], [-0.7, 12.63, 28.84], [-2.78, 10.25, 28.42], [0.05, 6.56, 28.33], [1.02, 9.61, 7.55], [-3.49, 5.69, 7.55], [0.08, 11.66, 7.24], [2.36, 7.74, 7.25], [3.74, 8.31, 9.03], [-1.29, 4.39, 9.03], [2.49, 10.24, 9.13], [-0.04, 14.16, 9.13], [-3.72, 6.75, 11.04], [1.26, 10.67, 11.04], [0.01, 8.73, 11.01], [-2.47, 4.8, 11.01], [-1.23, 5.23, 12.91], [3.69, 9.16, 12.91], [-2.46, 7.2, 12.91], [-0.0, 11.12, 12.91], [1.23, 11.55, 14.83], [-3.69, 7.62, 14.83], [0.0, 13.51, 14.83], [2.46, 9.58, 14.83], [-1.23, 2.15, 16.75], [-1.23, 6.08, 16.75], [-2.46, 4.12, 16.75], [0.0, 8.04, 16.75], [1.23, 8.47, 18.66], [1.23, 12.39, 18.66], [-0.0, 10.43, 18.66], [-2.46, 6.5, 18.66], [-1.23, 6.93, 20.58], [-1.23, 3.0, 20.58], [2.46, 8.89, 20.58], [-0.0, 12.82, 20.58], [1.23, 13.24, 22.5], [1.23, 9.31, 22.5], [-0.0, 15.2, 22.5], [2.46, 11.28, 22.5], [-1.2, 3.85, 24.37], [-1.26, 7.76, 24.36], [-2.48, 5.78, 24.42], [-0.06, 9.75, 24.39], [1.09, 10.14, 26.34], [-3.64, 6.21, 26.39], [-0.11, 12.15, 26.51], [2.42, 8.23, 26.3], [3.84, 8.9, 28.15], [-1.57, 4.75, 28.01], [2.28, 10.62, 28.22], [-4.49, 7.19, 28.39], [0.15, 10.86, 40.76], [1.37, 8.89, 39.4], [1.37, 11.51, 38.12], [1.36, 8.89, 36.73], [2.6, 6.93, 35.45], [2.6, 9.55, 34.12], [0.19, 10.78, 32.77], [1.37, 8.91, 31.11], [1.36, 11.59, 30.22], [2.61, 6.93, 40.76], [-1.09, 12.81, 39.4], [3.83, 7.58, 38.12], [-1.09, 12.81, 36.73], [0.14, 10.85, 35.45], [0.14, 13.46, 34.11], [2.54, 7.03, 32.81], [-1.12, 12.81, 31.53], [3.81, 7.4, 30.29], [-2.31, 9.55, 40.76], [-1.09, 7.58, 39.4], [-1.08, 10.2, 38.12], [-1.09, 7.58, 36.73], [0.14, 5.62, 35.45], [0.12, 8.24, 34.11], [-2.33, 9.55, 32.75], [-1.07, 7.65, 31.25], [-1.11, 10.35, 30.23], [0.15, 5.62, 40.76], [1.37, 3.65, 39.4], [1.37, 6.27, 38.12], [1.36, 3.65, 36.73], [-2.32, 9.55, 35.45], [2.59, 4.31, 34.1], [0.15, 5.67, 32.81], [1.31, 3.64, 31.31], [1.4, 6.23, 30.31], [-2.31, 4.31, 40.76], [-1.09, 2.34, 39.4], [-1.08, 4.97, 38.12], [-1.09, 2.35, 36.73], [0.14, 0.39, 35.45], [0.14, 3.0, 34.09], [-2.28, 4.25, 32.78], [-1.09, 2.31, 31.2], [-1.03, 5.0, 30.39], [0.15, 0.39, 40.76], [-3.54, 6.27, 39.4], [-3.54, 8.89, 38.12], [-3.55, 6.27, 36.73], [-2.32, 4.31, 35.45], [-2.32, 6.93, 34.09], [0.11, 0.4, 32.77], [-3.48, 6.29, 31.39], [-3.67, 8.81, 30.14]], "relaxed_positions_A": [[1.02, 1.76, 7.55], [1.43, 5.69, 7.55], [0.08, 3.81, 7.24], [-2.56, 7.74, 7.25], [-1.17, 8.31, 9.03], [-1.29, 12.24, 9.03], [-2.43, 10.24, 9.13], [-0.04, 6.31, 9.13], [1.19, 6.75, 11.04], [1.26, 2.82, 11.04], [0.01, 0.88, 11.01], [2.45, 4.8, 11.01], [-1.23, 13.08, 12.91], [-1.23, 9.16, 12.91], [2.46, 7.2, 12.91], [0.0, 3.27, 12.91], [1.23, 3.69, 14.83], [1.23, 7.62, 14.83], [0.0, 5.66, 14.83], [-2.46, 9.58, 14.83], [-1.23, 10.01, 16.75], [3.69, 6.08, 16.75], [2.46, 4.12, 16.75], [0.0, 0.19, 16.75], [-3.69, 8.47, 18.66], [1.23, 4.54, 18.66], [0.0, 2.58, 18.66], [2.46, 6.5, 18.66], [3.69, 6.93, 20.58], [-1.23, 10.85, 20.58], [-2.46, 8.89, 20.58], [0.0, 4.96, 20.58], [1.23, 5.39, 22.5], [-3.69, 9.31, 22.5], [0.0, 7.35, 22.5], [-2.46, 11.28, 22.5], [-1.29, 11.72, 24.47], [3.65, 7.8, 24.39], [2.44, 5.84, 24.41], [0.02, 1.88, 24.39], [1.25, 2.23, 26.32], [1.21, 6.22, 26.31], [0.03, 4.23, 26.28], [-2.36, 8.15, 26.32], [-1.28, 8.34, 28.5], [-0.73, 12.67, 28.87], [-2.74, 10.17, 28.45], [0.07, 6.49, 28.3], [1.02, 9.61, 7.55], [-3.49, 5.69, 7.55], [0.08, 11.66, 7.24], [2.36, 7.74, 7.25], [3.74, 8.31, 9.03], [-1.29, 4.39, 9.03], [2.49, 10.24, 9.13], [-0.04, 14.16, 9.13], [-3.72, 6.75, 11.04], [1.26, 10.67, 11.04], [0.01, 8.73, 11.01], [-2.47, 4.8, 11.01], [-1.23, 5.23, 12.91], [3.69, 9.16, 12.91], [-2.46, 7.2, 12.91], [0.0, 11.12, 12.91], [1.23, 11.55, 14.83], [-3.69, 7.62, 14.83], [0.0, 13.51, 14.83], [2.46, 9.58, 14.83], [-1.23, 2.15, 16.75], [-1.23, 6.08, 16.75], [-2.46, 4.12, 16.75], [0.0, 8.04, 16.75], [1.23, 8.47, 18.66], [1.23, 12.39, 18.66], [0.0, 10.43, 18.66], [-2.46, 6.5, 18.66], [-1.23, 6.93, 20.58], [-1.23, 3.0, 20.58], [2.46, 8.89, 20.58], [0.0, 12.82, 20.58], [1.23, 13.24, 22.5], [1.23, 9.31, 22.5], [0.0, 15.2, 22.5], [2.46, 11.28, 22.5], [-1.19, 3.84, 24.37], [-1.24, 7.76, 24.39], [-2.48, 5.78, 24.44], [-0.05, 9.76, 24.4], [1.1, 10.17, 26.34], [-3.64, 6.23, 26.41], [-0.13, 12.17, 26.53], [2.41, 8.24, 26.3], [3.84, 8.92, 28.14], [-1.59, 4.72, 28.07], [2.24, 10.59, 28.25], [-4.54, 7.2, 28.37], [0.14, 10.87, 40.84], [1.36, 8.9, 39.48], [1.36, 11.52, 38.2], [1.35, 8.91, 36.81], [2.58, 6.95, 35.52], [2.59, 9.56, 34.16], [0.15, 10.82, 32.84], [1.39, 8.94, 31.26], [1.37, 11.62, 30.28], [2.6, 6.95, 40.84], [-1.1, 12.83, 39.48], [3.82, 7.6, 38.2], [-1.11, 12.83, 36.81], [0.12, 10.87, 35.52], [0.13, 13.49, 34.14], [2.56, 7.01, 32.88], [-1.12, 12.84, 31.56], [3.74, 7.4, 30.28], [-2.32, 9.56, 40.84], [-1.1, 7.6, 39.48], [-1.1, 10.22, 38.2], [-1.11, 7.6, 36.81], [0.12, 5.64, 35.52], [0.12, 8.27, 34.14], [-2.34, 9.57, 32.81], [-1.08, 7.69, 31.28], [-1.14, 10.41, 30.24], [0.14, 5.64, 40.84], [1.36, 3.67, 39.48], [1.36, 6.29, 38.2], [1.35, 3.67, 36.81], [-2.33, 9.56, 35.52], [2.59, 4.33, 34.14], [0.12, 5.69, 32.88], [1.3, 3.67, 31.38], [1.34, 6.26, 30.38], [-2.32, 4.33, 40.84], [-1.1, 2.36, 39.48], [-1.1, 4.98, 38.2], [-1.11, 2.36, 36.81], [0.12, 0.4, 35.52], [0.15, 3.03, 34.14], [-2.31, 4.26, 32.86], [-1.08, 2.34, 31.25], [-1.07, 5.02, 30.44], [0.14, 0.4, 40.84], [-3.56, 6.29, 39.48], [-3.56, 8.91, 38.2], [-3.57, 6.29, 36.81], [-2.33, 4.33, 35.52], [-2.34, 6.95, 34.13], [0.11, 0.43, 32.83], [-3.49, 6.32, 31.48], [-3.73, 8.78, 30.17]], "largest_force_eV_per_A": 0.052}, "run_times": ["structure search with the learned potential PET-MAD and D3 (150 atoms): 296 s on 16 vCPUs (AMD EPYC).", "r²SCAN+rVV10 potentials and edges of a bulk crystal in our DFT code (4 atoms): 8 s on 16 vCPUs (Intel Xeon).", "HSE06 band edges of a bulk crystal in our DFT code (4 atoms): 8 s on 16 vCPUs (Intel Xeon).", "r²SCAN+rVV10 relaxation of a slab in our DFT code, 3 runs (54 to 150 atoms): 52 to 439 s each on 16 vCPUs (AMD EPYC).", "r²SCAN+rVV10 single point of a slab in our DFT code, 3 runs (54 to 150 atoms): 35 to 523 s each on 16 vCPUs (AMD EPYC, Intel Xeon)."]}